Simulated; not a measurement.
{"formula": "In2Se5", "space_group": "Cc", "property": "orbital make-up of the electronic states", "method": {"name": "r²SCAN+rVV10, with Löwdin's projections of the states", "program": "our DFT code", "known_error": "In our tests on 61 crystals, our DFT code and VASP agreed within 0.05 eV on a centre and 1 point on a share nine times in ten, but another choice of orbitals often changes a share by 10 to 60% of itself, and typically moves a centre by 0.1 eV, or by 0.3 for an early metal's d and 0.7 for a metal's p."}, "notes": ["Our DFT code projects the states on free atoms' orbitals, made orthogonal by Löwdin's method, and our own script averages over energy, so counts and shares are approximate.", "A shell's centre is the mean energy of the middle 80% of its filled states, over all its element's atoms, and its marks are the means around their 10% and 90% points. Its count includes its share of the bonds, so a formally empty shell has one too.", "Energies are from the valence-band top, and states are counted down to −17 eV. A shell may have gaps between its marks, so its centre is a mean and needn't be a level. Weight in a distant band can pull a mark far out, and the centre too.", "The shares of the highest filled and the lowest empty state are means over any states that are degenerate with them. Those within 0.3 eV can differ, since a flatter band nearby can outweigh that state.", "The rest of the states lies in shells that aren't named, such as most elements' outer s, or in no orbital, as between the atoms.", "These states are calculated without spin–orbit coupling, which would split In 5p and Se 4p.", "The remaining notes are on the crystal's structure and ground state.", "The gap in r²SCAN+rVV10 is typically 20 to 30% too narrow, by our tests."], "structure": {"cell": {"a": 4.091, "b": 15.516, "c": 12.247, "beta": 93.76}, "sites": [["In", "4a", 0, -0.0025, 0], ["In", "4a", 0.0418, 0.3797, 0.1914], ["Se", "4a", 0.0438, 0.0156, 0.7234], ["Se", "4a", 0.0786, 0.311, 0.6002], ["Se", "4a", 0.405, 0.3442, 0.4496], ["Se", "4a", 0.4629, 0.2765, 0.7476], ["Se", "4a", 0.4907, 0.1058, 0.4704]], "relaxed_in": "r²SCAN+rVV10", "starting_structure": "a guess, made by putting other elements into another crystal's structure, and relaxing or resizing it with learned potentials"}, "values": {"filled_shells": {"In 5s": {"electrons_per_atom": 1.0, "centre_eV": -5.79, "lower_mark_eV": -11.8, "upper_mark_eV": -3.0}, "In 5p": {"electrons_per_atom": 1.5, "centre_eV": null, "lower_mark_eV": null, "upper_mark_eV": -1.6}, "Se 4p": {"electrons_per_atom": 4.3, "centre_eV": -2.55, "lower_mark_eV": -5.5, "upper_mark_eV": -0.7}}, "shares_within_0.3_eV_of_the_valence_band_top_percent": {"Se 4p": 91, "In 5p": 3, "In 5s": 3, "the rest": 3}, "shares_within_0.3_eV_of_the_conduction_band_bottom_percent": {"Se 4p": 51, "In 5s": 32, "In 5p": 4, "the rest": 13}, "shares_of_the_highest_filled_state_percent": {"Se 4p": 94, "In 5s": 3, "In 5p": 1, "the rest": 2}, "shares_of_the_lowest_empty_state_percent": {"In 5s": 45, "Se 4p": 39, "In 5p": 2, "the rest": 14}}, "ground_state": {"method": "r²SCAN+rVV10", "program": "our DFT code", "energy_above_hull_meV_per_atom": 19, "magnetic_order": "none"}, "notes_on_the_results": {"notes": ["Part of In 5p lies far down, among the s bands, which pull its lower mark down to −13.4 eV, and can pull its centre too, which comes out at −5.48 eV, so neither is given as a value.", "The remaining notes are on the crystal's structure and ground state.", "An estimate puts this formula's other structure higher. It rests on a stored DFT result in our DFT code's r²SCAN, shifted by a fit to the scale of our DFT code's r²SCAN+rVV10. Only the shift depends on a structure that a learned potential relaxed."]}, "run_times": {"this_property": ["Our DFT code, r²SCAN+rVV10 single point with density of states (14 atoms, 147 k-points, 980-point k-mesh for the density of states): 2.4 min on 16 vCPUs (AMD EPYC)."]}}